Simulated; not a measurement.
{"material": "R-3m Ba₃P₂O₈(0001) on P4₁2₁2 SiO₂(101)", "family": "junctions of semiconductors and insulators", "design": {"substrate": "SiO2 P4_12_12", "film": "Ba3P2O8", "fit": 1}, "method": "One abrupt interface between two stoichiometric slabs in vacuum, at 0 K, with the film strained to the substrate. Indices are on the axes of each space group's standard setting. Each crystal was relaxed beforehand in r²SCAN+rVV10 in VASP. The learned potential PET-MAD ranked its faces and endings, and with D3 chose the arrangement, and but for magnetic metals and some other magnets set the film's thinning and inner displacements and each slab's far face, which DFT holds as they are. r²SCAN+rVV10 in our DFT code (PAW, 480 eV, dipole correction) relaxed up to 6 Å on each side of the interface, and the same atoms of each slab alone, for up to three pairs of endings. The values are those of the pair with the highest work of separation less the cost of its two cuts, which is the potential's less what the bare slabs gain in DFT. Band edges are those of the unstrained bulk crystals in HSE06, plus any spin–orbit shift from r²SCAN in VASP, lined up by the atoms' potentials in each slab's middle, and followed to the interface along any field there.", "check_against_measurements": {"summary": "The valence offsets were compared with published measurements on 103 pairs, whatever face was measured, and the conduction offsets on 40, many of them derived from measured gaps. They were 0.91 and 0.93 eV off (root mean square). Half of the valence offsets were within 0.38 eV, but 19 missed by over 1 eV, and the worst by 3.9 eV. Sorted afterwards, those with a face that is said to be made neutral by a partly filled plane, or with a warning of a field, did no better than predicting no change, and those with a gap of over 6 eV were about 1.2 eV off. The work and the dipole are unchecked. About a fifth of the library was added after this comparison: most of its magnets, ordered alloys and semimetals, every crystal of over 24 atoms, and those with Pr, Nd or a noble gas.", "properties": {"valence offset": {"bar": "missed, with a mean error in a change of 0.92 eV, against a bar of 0.35 and 1.76 for predicting no change", "least_change_taken_as_resolved": "0.95 eV"}, "conduction offset": {"bar": "missed, with a mean error in a change of 0.70 eV, against a bar of 0.35 and 1.42 for predicting no change", "least_change_taken_as_resolved": "0.95 eV"}}}, "known_limit": "Our DFT code often warns that a k-mesh, which is shifted off Γ, lacks the crystal's symmetry. For 107 bulk crystals with that warning, the HSE06 gaps were within 0.1 eV of VASP's. Its effect on the slabs is untested.", "warnings": ["Nothing tests how far the two crystals would react in time, or whether this interface could be grown. Other faces, endings or oxygen contents can give very different values."], "caution": "Some of these results are doubtful; see the notes after them.", "substrate": {"formula": "SiO2", "space_group": "P4_12_12", "lattice_lengths_A": [4.954, 4.954, 6.855], "face": "(101)", "cells_in_the_ending": 1, "outer_planes_before_relaxing": "O, SiO at 1.5 Å, SiO₂ at 2.0 Å, SiO₂ at 2.5 Å", "on_the_relaxed_bare_face": "each element's outermost atom lies at a depth of 0.0 Å for O and 1.1 Å for Si", "hse06_gap_eV": 7.56, "r2scan_rvv10_gap_without_spin_orbit_coupling_eV": 6.27, "spin_orbit_coupling_included": false, "bare_ionisation_energy_eV": 11.49, "bare_electron_affinity_eV": 3.93}, "film": {"formula": "Ba3P2O8", "space_group": "R-3m", "lattice_lengths_A": [5.575, 5.575, 20.902], "face": "(0001)", "cells_in_the_ending": 1, "outer_planes_before_relaxing": "Ba, O₃ at 0.5 Å, P at 1.1 Å, BaO₂ at 2.6 Å", "on_the_relaxed_bare_face": "each element's outermost atom lies at a depth of 0.0 Å for Ba, 0.4 Å for O and 0.9 Å for P", "note": "The lattice lengths are the unstrained crystal's, and the bare levels the strained film's.", "hse06_gap_eV": 7.06, "r2scan_rvv10_gap_without_spin_orbit_coupling_eV": 5.98, "spin_orbit_coupling_included": true, "bare_ionisation_energy_eV": 5.4, "bare_electron_affinity_eV": -1.66}, "fit": "3 cells of Ba₃P₂O₈(0001) on 2 of SiO₂(101), with [10-10] along [1-1-1], in 83.8 Å² and 237 atoms; the film is strained by +2.6% and +1.1% in the plane and −1.0% along its normal", "values": {"valence_offset_eV": 3.54, "conduction_offset_eV": 3.04, "work_of_separation_J_per_m2": 0.38, "shortest_distance_across_A": 2.58, "interface_dipole_eV": -2.55, "alignment": "staggered (type II), with the lower conduction edge in SiO₂ and the higher valence edge in Ba₃P₂O₈"}, "standard_errors": {"valence_offset_eV": 0.06, "conduction_offset_eV": 0.06, "interface_dipole_eV": 0.06}, "definitions": {"valence_offset_eV": "The film's valence edge less the substrate's.", "conduction_offset_eV": "The film's conduction edge less the substrate's.", "work_of_separation_J_per_m2": "The energy to part the interface into two relaxed slabs, with the film still strained.", "shortest_distance_across_A": "The shortest distance between an atom of the substrate and one of the film.", "interface_dipole_eV": "How far joining raises the film's levels against the substrate's, from where a common vacuum level puts them.", "standard_errors": "Rough allowances for tied endings, a field in a slab, charge in r²SCAN's bands or a semimetal's gap on the k-mesh. They aren't statistical, and leave out the method's own error."}, "search": ["the learned potential PET-MAD, with D3's dispersion, relaxed 32 placings, and has a work of separation of 0.58 J/m² for this one", "SiO₂ ends, before relaxing and in one cell of its face, in O, SiO at 1.5 Å, SiO₂ at 2.0 Å, SiO₂ at 2.5 Å", "Ba₃P₂O₈ ends, before relaxing and in one cell of its face, in Ba, O₃ at 0.5 Å, P at 1.1 Å, BaO₂ at 2.6 Å"], "other_endings": [], "bonding": "shortest distance across 2.58 Å (Ba–O, the film's atom first); contacts within 1.17 times their covalent radii and 0.7 Å of both atoms' shortest: Ba–O 2.4 per nm² at 2.58–2.59 Å", "structure": {"cell_A": [[4.954, 8.458, 0.0], [-4.954, 8.458, 0.0], [0.0, 0.0, 56.0]], "symbols": "O Si O O Si O O Si O O Si O O Si O O Si O O Si O O Si O O Si O O Si O O Si O O Si O O Si O O Si O O Si O O Si O O Si O O Si O O Si O O Si O O Si O O Si O O Si O O Si O O Si O O Si O O Si O O Si O O Si O O Si O O Si O O Si O O Si O O Si O O Si O O Si O O Si O O Si O O Si O O Si O Ba O O O P O Ba O P O O O Ba Ba O O O P O Ba O P O O O Ba Ba O O O P O Ba O P O O O Ba Ba O O O P O Ba O P O O O Ba Ba O O O P O Ba O P O O O Ba Ba O O O P O Ba O P O O O Ba Ba O O O P O Ba O P O O O Ba Ba O O O P O Ba O P O O O Ba Ba O O O P O Ba O P O O O Ba", "substrate_atoms": 120, "positions_from_the_learned_potential_A": [[-1.05, 13.48, 7.49], [-0.75, 14.37, 8.71], [3.92, 7.58, 8.65], [0.82, 5.94, 9.25], [1.11, 2.04, 9.57], [-0.4, 10.09, 9.46], [-2.84, 9.31, 9.46], [-1.32, 8.71, 9.69], [-1.63, 13.92, 10.07], [1.57, 3.47, 9.91], [1.78, 5.12, 10.2], [3.79, 8.3, 11.24], [1.32, 5.32, 11.73], [-0.97, 8.78, 12.77], [-1.3, 10.36, 12.78], [-4.38, 8.53, 13.21], [0.96, 4.87, 13.22], [-0.57, 12.84, 13.31], [1.91, 3.65, 13.68], [-1.51, 11.62, 13.78], [3.05, 7.95, 13.79], [1.17, 6.13, 14.2], [1.51, 7.71, 14.22], [-1.17, 11.14, 15.28], [1.3, 8.24, 15.73], [-0.96, 11.68, 16.79], [-1.3, 13.25, 16.81], [0.57, 2.98, 17.22], [0.96, 7.77, 17.23], [-0.57, 15.74, 17.32], [1.91, 6.55, 17.7], [3.44, 6.06, 17.79], [-1.91, 10.85, 17.8], [-3.78, 9.03, 18.21], [-3.44, 10.61, 18.24], [-1.17, 14.05, 19.3], [1.3, 2.69, 19.74], [-0.96, 14.58, 20.8], [3.65, 7.7, 20.83], [0.57, 5.88, 21.24], [0.96, 2.21, 21.25], [-0.57, 10.18, 21.34], [-3.05, 9.45, 21.71], [-1.51, 8.96, 21.81], [3.05, 5.29, 21.82], [1.18, 3.46, 22.25], [1.51, 5.04, 22.23], [-1.16, 8.54, 23.31], [1.31, 5.49, 23.79], [-0.63, 8.7, 24.81], [-0.71, 10.35, 25.16], [-4.04, 8.36, 24.9], [1.26, 5.04, 25.32], [-0.28, 12.97, 25.66], [-2.77, 12.12, 25.51], [-1.25, 11.75, 25.52], [3.38, 7.96, 25.8], [1.65, 6.17, 26.34], [1.8, 7.84, 26.23], [-3.55, 8.89, 27.42], [-1.05, 5.02, 7.49], [-0.75, 5.91, 8.71], [-1.03, 7.58, 8.65], [0.82, 14.4, 9.25], [1.11, 10.5, 9.57], [-0.4, 1.63, 9.46], [2.12, 9.31, 9.46], [3.64, 8.71, 9.69], [-1.63, 5.47, 10.07], [1.57, 11.93, 9.91], [1.78, 13.58, 10.2], [-1.16, 8.3, 11.24], [1.32, 13.77, 11.73], [3.99, 8.78, 12.77], [3.65, 10.36, 12.78], [0.57, 8.53, 13.21], [0.96, 13.33, 13.22], [-0.57, 4.38, 13.31], [1.91, 12.1, 13.68], [-1.51, 3.16, 13.78], [-1.91, 7.95, 13.79], [1.17, 14.59, 14.2], [-3.44, 7.71, 14.22], [-1.17, 2.69, 15.28], [-3.65, 8.24, 15.73], [-0.96, 3.22, 16.79], [-1.3, 4.8, 16.81], [0.57, 11.44, 17.22], [-3.99, 7.77, 17.23], [-0.57, 7.28, 17.32], [-3.05, 6.55, 17.7], [-1.51, 6.06, 17.79], [3.05, 10.85, 17.8], [1.17, 9.03, 18.21], [1.51, 10.61, 18.24], [-1.17, 5.59, 19.3], [1.3, 11.14, 19.74], [-0.96, 6.12, 20.8], [-1.3, 7.7, 20.83], [0.57, 14.34, 21.24], [0.96, 10.67, 21.25], [-0.57, 1.73, 21.34], [1.91, 9.45, 21.71], [3.44, 8.96, 21.81], [-1.91, 5.29, 21.82], [1.17, 11.93, 22.26], [1.51, 13.51, 22.24], [3.8, 8.53, 23.3], [1.33, 13.98, 23.8], [4.32, 8.75, 24.79], [-0.83, 1.93, 25.12], [0.9, 8.25, 24.88], [1.22, 13.59, 25.34], [-0.25, 4.51, 25.71], [2.17, 12.24, 25.62], [-1.28, 3.35, 25.55], [-1.6, 7.93, 25.8], [-3.46, 6.28, 26.39], [-3.18, 7.95, 26.27], [1.35, 8.63, 27.46], [-2.31, 7.44, 48.51], [0.07, 9.0, 48.1], [-2.11, 10.26, 48.07], [0.07, 11.52, 48.09], [-0.65, 10.26, 47.56], [-0.63, 10.25, 46.01], [0.99, 1.81, 46.08], [-2.33, 7.44, 46.03], [2.64, 10.26, 44.48], [-3.06, 8.7, 43.97], [-0.84, 1.82, 43.99], [1.92, 3.35, 43.97], [-0.66, 10.26, 43.44], [1.0, 1.8, 41.73], [-1.56, 11.82, 41.2], [1.18, 10.24, 41.19], [-1.59, 8.72, 41.2], [2.65, 10.26, 40.68], [2.66, 4.62, 39.14], [-0.66, 10.26, 39.14], [0.98, 1.8, 39.13], [0.99, 1.8, 37.6], [0.25, 3.06, 37.07], [-2.49, 10.28, 37.09], [0.27, 0.53, 37.07], [2.65, 4.62, 36.54], [-0.65, 10.26, 34.83], [-3.2, 9.0, 34.35], [-0.46, 1.79, 34.39], [1.72, 3.07, 34.35], [1.0, 1.8, 33.83], [0.95, 1.78, 32.3], [2.65, 4.59, 32.16], [-0.86, 10.45, 32.3], [-0.67, 10.33, 30.77], [-1.33, 11.54, 30.07], [0.83, 10.31, 30.42], [-1.34, 9.03, 30.28], [-3.91, 10.13, 29.68], [2.65, 10.26, 48.51], [0.07, 3.36, 48.1], [-2.11, 4.62, 48.07], [0.07, 5.88, 48.09], [-0.65, 4.62, 47.56], [-0.63, 4.61, 46.01], [0.99, 13.08, 46.08], [2.63, 10.26, 46.03], [2.64, 4.62, 44.48], [1.9, 11.52, 43.97], [-0.84, 13.1, 43.99], [-3.03, 6.16, 43.97], [-0.66, 4.62, 43.44], [1.0, 13.08, 41.73], [-1.56, 6.18, 41.2], [1.18, 4.61, 41.19], [-1.59, 3.08, 41.2], [2.65, 4.62, 40.68], [-2.29, 7.44, 39.14], [-0.66, 4.62, 39.14], [0.98, 13.08, 39.13], [0.99, 13.08, 37.6], [0.25, 14.34, 37.07], [-2.49, 4.64, 37.09], [0.27, 11.8, 37.07], [-2.31, 7.44, 36.54], [-0.65, 4.62, 34.83], [1.74, 11.82, 34.35], [-0.46, 13.08, 34.36], [-3.21, 5.89, 34.36], [1.01, 13.08, 33.84], [1.01, 13.1, 32.3], [-2.21, 7.43, 32.22], [-0.72, 4.55, 32.24], [-0.65, 4.6, 30.69], [-1.37, 5.87, 30.18], [0.82, 4.61, 30.22], [-1.37, 3.36, 30.1], [1.02, 13.12, 29.79], [2.65, 4.62, 48.51], [0.07, 14.64, 48.1], [2.84, 7.44, 48.07], [0.07, 0.24, 48.09], [4.3, 7.44, 47.56], [4.33, 7.43, 46.01], [0.99, 7.45, 46.08], [2.63, 4.62, 46.03], [-2.31, 7.44, 44.48], [1.9, 5.88, 43.97], [-0.84, 7.46, 43.99], [1.92, 8.98, 43.97], [4.3, 7.44, 43.44], [1.0, 7.44, 41.73], [3.39, 9.0, 41.2], [-3.77, 7.42, 41.19], [3.37, 5.9, 41.2], [-2.3, 7.44, 40.68], [2.66, 10.26, 39.14], [4.3, 7.44, 39.14], [0.98, 7.44, 39.13], [0.99, 7.44, 37.6], [0.25, 8.7, 37.07], [2.46, 7.46, 37.09], [0.27, 6.16, 37.07], [2.65, 10.26, 36.54], [4.3, 7.44, 34.83], [1.73, 6.18, 34.35], [-0.46, 7.44, 34.41], [1.73, 8.72, 34.36], [0.99, 7.45, 33.85], [0.92, 7.46, 32.33], [2.78, 10.29, 32.19], [4.16, 7.39, 32.34], [4.29, 7.41, 30.8], [3.63, 8.68, 30.25], [-4.12, 7.4, 30.4], [-1.34, 14.62, 30.21], [1.0, 7.51, 29.74]], "relaxed_positions_A": [[-1.05, 13.48, 7.49], [-0.75, 14.37, 8.71], [3.92, 7.58, 8.65], [0.82, 5.94, 9.25], [1.11, 2.04, 9.57], [-0.4, 10.09, 9.46], [-2.84, 9.31, 9.46], [-1.32, 8.71, 9.69], [-1.63, 13.92, 10.07], [1.57, 3.47, 9.91], [1.78, 5.12, 10.2], [3.79, 8.3, 11.24], [1.32, 5.32, 11.73], [-0.97, 8.78, 12.77], [-1.3, 10.36, 12.78], [-4.38, 8.53, 13.21], [0.96, 4.87, 13.22], [-0.57, 12.84, 13.31], [1.91, 3.65, 13.68], [-1.51, 11.62, 13.78], [3.05, 7.95, 13.79], [1.17, 6.13, 14.2], [1.51, 7.71, 14.22], [-1.17, 11.14, 15.28], [1.3, 8.24, 15.73], [-0.96, 11.68, 16.79], [-1.3, 13.25, 16.81], [0.57, 2.98, 17.22], [0.96, 7.77, 17.23], [-0.57, 15.74, 17.32], [1.91, 6.55, 17.7], [3.44, 6.06, 17.79], [-1.91, 10.85, 17.8], [-3.78, 9.03, 18.21], [-3.44, 10.61, 18.24], [-1.17, 14.05, 19.3], [1.3, 2.69, 19.74], [-0.96, 14.58, 20.8], [3.65, 7.7, 20.83], [0.57, 5.88, 21.24], [0.96, 2.21, 21.25], [-0.57, 10.18, 21.34], [-3.05, 9.45, 21.71], [-1.51, 8.96, 21.81], [3.05, 5.29, 21.82], [1.16, 3.48, 22.23], [1.51, 5.05, 22.26], [-1.15, 8.5, 23.29], [1.32, 5.52, 23.79], [-0.65, 8.78, 24.8], [-0.84, 10.39, 25.06], [-4.05, 8.35, 24.87], [1.28, 5.05, 25.34], [-0.31, 12.93, 25.66], [-2.78, 12.17, 25.56], [-1.28, 11.66, 25.93], [3.36, 7.96, 25.78], [1.55, 6.25, 26.33], [1.77, 7.9, 26.21], [-3.55, 8.9, 27.38], [-1.05, 5.02, 7.49], [-0.75, 5.91, 8.71], [-1.03, 7.58, 8.65], [0.82, 14.4, 9.25], [1.11, 10.5, 9.57], [-0.4, 1.63, 9.46], [2.12, 9.31, 9.46], [3.64, 8.71, 9.69], [-1.63, 5.47, 10.07], [1.57, 11.93, 9.91], [1.78, 13.58, 10.2], [-1.16, 8.3, 11.24], [1.32, 13.77, 11.73], [3.99, 8.78, 12.77], [3.65, 10.36, 12.78], [0.57, 8.53, 13.21], [0.96, 13.33, 13.22], [-0.57, 4.38, 13.31], [1.91, 12.1, 13.68], [-1.51, 3.16, 13.78], [-1.91, 7.95, 13.79], [1.17, 14.59, 14.2], [-3.44, 7.71, 14.22], [-1.17, 2.69, 15.28], [-3.65, 8.24, 15.73], [-0.96, 3.22, 16.79], [-1.3, 4.8, 16.81], [0.57, 11.44, 17.22], [-3.99, 7.77, 17.23], [-0.57, 7.28, 17.32], [-3.05, 6.55, 17.7], [-1.51, 6.06, 17.79], [3.05, 10.85, 17.8], [1.17, 9.03, 18.21], [1.51, 10.61, 18.24], [-1.17, 5.59, 19.3], [1.3, 11.14, 19.74], [-0.96, 6.12, 20.8], [-1.3, 7.7, 20.83], [0.57, 14.34, 21.24], [0.96, 10.67, 21.25], [-0.57, 1.73, 21.34], [1.91, 9.45, 21.71], [3.44, 8.96, 21.81], [-1.91, 5.29, 21.82], [1.19, 11.93, 22.23], [1.51, 13.51, 22.26], [3.81, 8.52, 23.29], [1.31, 13.97, 23.8], [4.31, 8.74, 24.8], [-0.86, 1.93, 25.08], [0.9, 8.34, 24.86], [1.15, 13.56, 25.36], [-0.27, 4.51, 25.61], [2.16, 12.25, 25.6], [-1.3, 3.36, 25.49], [-1.59, 7.92, 25.77], [-3.47, 6.29, 26.36], [-3.17, 7.94, 26.23], [1.36, 8.72, 27.45], [-2.29, 7.42, 48.51], [0.09, 8.98, 48.11], [-2.09, 10.24, 48.08], [0.09, 11.5, 48.1], [-0.63, 10.24, 47.56], [-0.61, 10.23, 46.02], [1.01, 1.79, 46.09], [-2.31, 7.42, 46.03], [2.66, 10.24, 44.49], [-3.04, 8.68, 43.98], [-0.82, 1.8, 44.0], [1.94, 3.33, 43.98], [-0.64, 10.24, 43.45], [1.02, 1.79, 41.74], [-1.54, 11.8, 41.21], [1.2, 10.23, 41.19], [-1.57, 8.7, 41.21], [2.67, 10.24, 40.68], [2.68, 4.6, 39.15], [-0.64, 10.24, 39.14], [1.0, 1.78, 39.14], [1.01, 1.78, 37.6], [0.27, 3.04, 37.08], [-2.47, 10.26, 37.1], [0.29, 0.51, 37.08], [2.67, 4.6, 36.55], [-0.63, 10.24, 34.84], [-3.19, 8.97, 34.3], [-0.44, 1.78, 34.34], [1.75, 3.05, 34.3], [1.02, 1.78, 33.8], [0.97, 1.77, 32.26], [2.63, 4.59, 32.16], [-0.83, 10.42, 32.25], [-0.64, 10.29, 30.72], [-1.33, 11.51, 30.05], [0.85, 10.3, 30.36], [-1.31, 9.0, 30.23], [-3.89, 10.1, 29.65], [2.67, 10.24, 48.51], [0.09, 3.35, 48.11], [-2.09, 4.6, 48.08], [0.09, 5.86, 48.1], [-0.63, 4.6, 47.56], [-0.61, 4.6, 46.02], [1.01, 13.07, 46.09], [2.65, 10.24, 46.03], [2.66, 4.6, 44.49], [1.92, 11.5, 43.98], [-0.82, 13.08, 44.0], [-3.01, 6.15, 43.98], [-0.64, 4.6, 43.45], [1.02, 13.06, 41.74], [-1.54, 6.16, 41.21], [1.2, 4.59, 41.19], [-1.57, 3.06, 41.21], [2.67, 4.6, 40.68], [-2.27, 7.42, 39.15], [-0.64, 4.6, 39.14], [1.0, 13.06, 39.14], [1.01, 13.06, 37.6], [0.27, 14.32, 37.08], [-2.47, 4.62, 37.1], [0.29, 11.79, 37.08], [-2.29, 7.42, 36.55], [-0.63, 4.6, 34.84], [1.76, 11.79, 34.3], [-0.44, 13.06, 34.28], [-3.19, 5.87, 34.31], [1.03, 13.06, 33.79], [1.06, 13.08, 32.25], [-2.19, 7.39, 32.21], [-0.66, 4.52, 32.18], [-0.63, 4.57, 30.62], [-1.36, 5.85, 30.14], [0.83, 4.59, 30.13], [-1.36, 3.34, 30.04], [1.04, 13.1, 29.74], [2.67, 4.6, 48.51], [0.09, 14.62, 48.11], [2.86, 7.42, 48.08], [0.09, 0.23, 48.1], [4.32, 7.42, 47.56], [4.35, 7.42, 46.02], [1.01, 7.43, 46.09], [2.65, 4.6, 46.03], [-2.29, 7.42, 44.49], [1.92, 5.86, 43.98], [-0.82, 7.44, 44.0], [1.94, 8.97, 43.98], [4.32, 7.42, 43.45], [1.02, 7.42, 41.74], [3.42, 8.98, 41.21], [-3.75, 7.41, 41.19], [3.39, 5.88, 41.21], [-2.28, 7.42, 40.68], [2.68, 10.24, 39.15], [4.32, 7.42, 39.14], [1.0, 7.42, 39.14], [1.01, 7.42, 37.6], [0.27, 8.68, 37.08], [2.48, 7.44, 37.1], [0.29, 6.15, 37.08], [2.67, 10.24, 36.55], [4.32, 7.42, 34.84], [1.75, 6.16, 34.31], [-0.45, 7.43, 34.36], [1.75, 8.7, 34.3], [1.01, 7.43, 33.81], [0.94, 7.42, 32.27], [2.8, 10.28, 32.18], [4.18, 7.36, 32.29], [4.31, 7.38, 30.76], [3.64, 8.66, 30.21], [-4.11, 7.36, 30.35], [-1.33, 14.59, 30.16], [1.02, 7.49, 29.69]], "largest_force_eV_per_A": 0.037}, "notes_on_the_results": {"warnings": ["The slab of SiO₂ carries a field, by which its levels are put 0.42 eV higher at the interface than in its middle. The values are less sure for that.", "Alone, the slab of SiO₂ has states deep in its gap, as a face that isn't fully reconstructed does. Its bare levels, the dipole and the work may therefore be far from a real surface's, and so may the line-up where the crystals hardly bond.", "The joined cell has next to no gap in r²SCAN, so the offsets depend on how the states there are filled."]}, "run_times": ["structure search with the learned potential PET-MAD and D3 (237 atoms): 592 s on 16 vCPUs (AMD EPYC).", "r²SCAN+rVV10 potentials and edges of a bulk crystal in our DFT code, 2 runs (12 to 13 atoms): 4 to 5 s each on 16 vCPUs (AMD EPYC).", "HSE06 band edges of a bulk crystal in our DFT code, 2 runs (12 to 13 atoms): 8 to 21 s each on 16 vCPUs (AMD EPYC, Intel Xeon).", "r²SCAN+rVV10 relaxation of a slab in our DFT code, 3 runs (117 to 237 atoms): 188 to 2,054 s each on 16 vCPUs (Intel Xeon).", "r²SCAN+rVV10 single point of a slab in our DFT code (237 atoms): 542 s on 60 vCPUs (Intel Xeon).", "r²SCAN+rVV10 single point of a slab in our DFT code, 2 runs (117 to 120 atoms): 122 to 173 s each on 16 vCPUs (Intel Xeon)."]}